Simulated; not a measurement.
{"formula": "La2Pt9Al16", "space_group": "Immm", "property": "orbital make-up of the electronic states", "method": {"name": "r²SCAN, with Löwdin's projections of the states", "program": "our DFT code", "known_error": "In our tests on 61 crystals, our DFT code and VASP agreed within 0.05 eV on a centre and 1 point on a share nine times in ten, but another choice of orbitals often changes a share by 10 to 60% of itself, and typically moves a centre by 0.1 eV, or by 0.3 for an early metal's d and 0.7 for a metal's p."}, "notes": ["Our DFT code projects the states on free atoms' orbitals, made orthogonal by Löwdin's method, and our own script averages over energy, so counts and shares are approximate.", "A shell's centre is the mean energy of the middle 80% of its filled states, over all its element's atoms, and its marks are the means around their 10% and 90% points. Its count includes its share of the bonds, so a formally empty shell has one too.", "Energies are from the Fermi level, and states are counted down to −12 eV, or −17 for La 5d and Al 3p. A shell may have gaps between its marks, so its centre is a mean and needn't be a level. Weight in a distant band can pull a mark far out, and the centre too.", "Densities of states are of both spins, and are converged to about 5%, except beside narrow peaks and in dips. Those at the Fermi level are averaged over about 0.1 eV, so beside a steep edge they take in its tail.", "The rest of the states lies in shells that aren't named, such as most elements' outer s, or in no orbital, as between the atoms. Most metals' empty p shells aren't projected on, so their neighbours' counts and shares take in part of that weight.", "The d shell of La is wide enough to take in part of the neighbours' states, so its weight in the filled states and at the Fermi level can be too high.", "The f shell of La is empty in the free atom, so its count is mixed in from other states, and its weight in the filled states and at the Fermi level depends much on the projection.", "These states are calculated without spin–orbit coupling, which would split Pt 5d."], "values": {"filled_shells": {"La 5d": {"electrons_per_atom": 2.2, "centre_eV": -2.62, "lower_mark_eV": -6.5, "upper_mark_eV": -0.4}, "La 4f": {"electrons_per_atom": 0.2, "centre_eV": -1.91, "lower_mark_eV": -5.1, "upper_mark_eV": -0.2}, "Pt 5d": {"electrons_per_atom": 9.0, "centre_eV": -4.38, "lower_mark_eV": -6.1, "upper_mark_eV": -2.6}, "Al 3p": {"electrons_per_atom": 2.1, "centre_eV": -4.07, "lower_mark_eV": -8.2, "upper_mark_eV": -0.7}}, "states_at_the_fermi_level_per_eV_per_atom": 0.24, "mean_states_per_eV_per_atom_in_ranges_from_the_fermi_level": {"−1.5 to 0 eV": 0.38, "−0.3 to 0 eV": 0.3, "0 to 0.3 eV": 0.24, "0 to 1.5 eV": 0.23}, "shares_at_the_fermi_level_percent": {"Al 3p": 49, "Pt 5d": 18, "La 5d": 14, "La 4f": 2, "the rest": 18}, "states_at_the_fermi_level_per_eV_per_atom_of_its_element": {"La 5d": 0.45, "La 4f": 0.072, "Pt 5d": 0.13, "Al 3p": 0.2}}, "structure": {"cell": {"a": 4.165, "b": 11.988, "c": 18.302}, "sites": [["La", "4i", 0, 0, 0.2278], ["Pt", "2a", 0, 0, 0], ["Pt", "4h", 0, 0.2485, 0.5], ["Pt", "4j", 0.5, 0, 0.3766], ["Pt", "8l", 0, 0.3126, 0.3409], ["Al", "4g", 0, 0.3862, 0], ["Al", "4j", 0.5, 0, 0.0856], ["Al", "8l", 0, 0.1179, 0.3928], ["Al", "8l", 0, 0.1717, 0.0786], ["Al", "8l", 0, 0.3066, 0.2039]], "relaxed_in": "r²SCAN", "starting_structure": "a guess, made by putting other elements into another crystal's structure, and relaxing or resizing it with learned potentials"}, "ground_state": {"method": "r²SCAN", "program": "our DFT code", "energy_above_hull_meV_per_atom": 0, "magnetic_order": "none"}, "notes_on_the_results": {"notes": ["Within 1.5 eV of the Fermi level the density of states, per eV and atom and averaged over about 0.1 eV, is highest (0.44) at −1.35 eV. Within 1.5 eV of the Fermi level it is lowest (0.16) at +1.35 eV."]}, "run_times": {"this_property": ["Our DFT code, r²SCAN single point with density of states (27 atoms, 9×9×9 k-mesh, 17×17×17 k-mesh for the density of states): 7.2 min on 16 vCPUs (AMD EPYC)."]}}